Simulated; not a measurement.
{"series": "The cleavage of diamond-cubic Si, with Li between sites, 1 in 4 cells", "what_changes": "the plane", "about": "These values are gathered from the members' own records, and the series may have further members that aren't given here. A pair of members is compared in the methods that have both. The methods disagree on it if two put it in opposite orders, each by more than any stated margin, and it's otherwise too close to tell if one is within that margin. Signs are counted likewise. A percentage is null where the mean size is within the margin. Agreement between methods doesn't show that they're right.", "quantities": [{"quantity": "the change in the relaxed work of separation, in eV for each guest", "methods_and_checks": ["The work of separation is the energy to part the crystal at a cut, per unit area, and so is the sum of the two new faces' energies. The rigid one moves the two sides apart with no atom relaxed, and the traction is its slope with the opening. The relaxed work's change for each guest is the guest's energy on the new face less that in the crystal, which is the segregation energy in Rice and Wang's theory of embrittlement. A negative one weakens the crystal. The number of guests is fixed, as in a fast fracture, and every cell is neutral. r²SCAN relaxed a member in VASP 6.6.1 (a patched build), and any other functional is a single point on its structures, strained to its own lattice but for HSE06 and r²SCAN+rVV10. Values of this sort haven't been checked against measurements."], "members": [{"note": "The clean slab's relaxation reaches its held middle, whose bonds changed by up to 4.2% and whose forces reach 0.6 eV/Å. So a thicker slab may give a lower work. "}, {"note": "From either of two starts, a single point for PBEsol's value kept under half the moments of the state that it repeats, so it may be another magnetic state's. HSE06 ended with another total moment than r²SCAN's, so its value may be another state's. Even in the plane's own cell, the clean faces are a reconstruction that the search found, and which may need heat to form. Relaxed as they were cut, their work without spin is 0.48 J/m², or 14%, higher.", "r2SCAN": -1.81, "PBEsol": -1.18, "r2SCAN+rVV10": -1.76, "HSE06": -1.86}]}, {"quantity": "the change in the peak of the rigid traction, in per cent", "methods_and_checks": ["The work of separation is the energy to part the crystal at a cut, per unit area, and so is the sum of the two new faces' energies. The rigid one moves the two sides apart with no atom relaxed, and the traction is its slope with the opening. The relaxed work's change for each guest is the guest's energy on the new face less that in the crystal, which is the segregation energy in Rice and Wang's theory of embrittlement. A negative one weakens the crystal. The number of guests is fixed, as in a fast fracture, and every cell is neutral. r²SCAN relaxed a member in VASP 6.6.1 (a patched build), and any other functional is a single point on its structures, strained to its own lattice but for HSE06 and r²SCAN+rVV10. Values of this sort haven't been checked against measurements."], "members": [{"note": "The clean slab's relaxation reaches its held middle, whose bonds changed by up to 4.2% and whose forces reach 0.6 eV/Å. So a thicker slab may give a lower work. ", "r2SCAN": -19.1, "PBEsol": -16.8, "r2SCAN+rVV10": -18.5}, {"note": "From either of two starts, a single point for PBEsol's value kept under half the moments of the state that it repeats, so it may be another magnetic state's. HSE06 ended with another total moment than r²SCAN's, so its value may be another state's. Even in the plane's own cell, the clean faces are a reconstruction that the search found, and which may need heat to form. Relaxed as they were cut, their work without spin is 0.48 J/m², or 14%, higher.", "r2SCAN": -7.7, "PBEsol": -6.3, "r2SCAN+rVV10": -7.4}]}]}